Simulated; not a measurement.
{"formula": "RaSrAs6", "space_group": "Cm", "property": "plasma frequency and Fermi velocity", "method": {"name": "r²SCAN+rVV10", "program": "The DFT code and BoltzTraP2 26.3.1", "known_error": "In our tests on 28 metals, its plasma frequencies missed the measured ones by 13% in the median and were mostly too high, most of all in the magnets Fe and FeSn, at 1.7 and 2.6 times the measured."}, "notes": ["BoltzTraP2 interpolated the bands from 2063 irreducible k-points. The sums over the Fermi surface are at 300 K, without spin–orbit coupling. The plasma frequency is Drude's, unscreened. All electrons are taken to have one mean free path λ, which isn't calculated. Correlations that make electrons heavier are left out.", "The remaining notes are on the crystal's structure and ground state.", "Nearly all the compounds of Ra from which the hull is built are copies of like elements' compounds, so a missing competing phase is likelier than usual."], "caution": "Some of these results are doubtful; see the notes after them.", "values": {"plasma_frequency_eV": 0.75, "rms_fermi_velocity_1e5_m_per_s": 3.11, "resistivity_times_mean_free_path_1e-16_ohm_m2": 291, "lowest_plasma_frequency_eV": 0.39, "highest_plasma_frequency_eV": 1.07, "resistivity_times_mean_free_path_along_best_axis_1e-16_ohm_m2": 154, "resistivity_times_mean_free_path_along_worst_axis_1e-16_ohm_m2": 966}, "structure": {"cell": {"a": 10.09, "b": 7.778, "c": 6.022, "beta": 113.04}, "sites": [["Ra", "2a", 0, 0, 0], ["Sr", "2a", 0.3271, 0, 0.6723], ["As", "2a", 0.6588, 0, 0.5385], ["As", "2a", 0.6662, 0, 0.1309], ["As", "4b", 0.0245, 0.2394, 0.5307], ["As", "4b", 0.303, 0.2301, 0.1623]], "relaxed_in": "r²SCAN+rVV10", "starting_structure": "a guess, made by putting other elements into another crystal's structure, with its cell estimated from like compounds, by learned potentials and a fit to DFT's volumes"}, "ground_state": {"method": "r²SCAN+rVV10", "program": "dft", "energy_above_hull_meV_per_atom": 24, "magnetic_order": "none"}, "notes_on_the_results": {"notes": ["The plasma frequency is 1.07 eV along b, 0.62 at 9° from the normal to the bc plane and 0.39 at 9° from c, with a root mean square of 0.75. On their own k-mesh, these sums have 0.060 states per eV and atom at the Fermi level.", "The resistivity times λ is 154 × 10⁻¹⁶ Ω m² along b, 360 at 11° from the normal to the bc plane and 966 at 11° from c, with a harmonic mean of 291.", "In this method it has few carriers, whose number rests on a slight overlap of the bands, so these figures are only rough.", "The remaining notes are on the crystal's structure and ground state.", "The ground state's bands, in r²SCAN+rVV10, touch or overlap only slightly, and that functional can close a real gap."]}, "run_times": {"this_property": ["r²SCAN+rVV10 single point with band energies, 7 runs (8 atoms, 196 k-points): from 44 s (bands at 320 k-points) to 4.0 min (bands at 2,063 k-points) on 16 vCPUs (Intel Xeon), summing to 12 min.", "BoltzTraP2, band interpolation and Boltzmann transport, 4 runs (8 atoms, 3 bands): from 3 s (100 irreducible k-points) to 22 s (2,063 irreducible k-points) on 4 vCPUs (AMD EPYC), summing to 33 s.", "Together these used 3.1 vCPU-hours."]}}